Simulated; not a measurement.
{"material": "P4₂/mnm GeO₂(100) on Amm2 BaTiO₃(100)", "family": "junctions of semiconductors and insulators", "design": {"substrate": "BaTiO3 Amm2", "film": "GeO2", "fit": 1}, "method": "One abrupt interface between two stoichiometric slabs in vacuum, at 0 K, with the film strained to the substrate. Indices are on the axes of each space group's standard setting. Each crystal was relaxed beforehand in r²SCAN+rVV10 in VASP. The learned potential PET-MAD ranked its faces and endings, and with D3 chose the arrangement, and but for magnetic metals and some other magnets set the film's thinning and inner displacements and each slab's far face, which DFT holds as they are. r²SCAN+rVV10 in our DFT code (PAW, 480 eV, dipole correction) relaxed up to 6 Å on each side of the interface, and the same atoms of each slab alone, for up to three pairs of endings. The values are those of the pair with the highest work of separation less the cost of its two cuts, which is the potential's less what the bare slabs gain in DFT. Band edges are those of the unstrained bulk crystals in HSE06, plus any spin–orbit shift from r²SCAN in VASP, lined up by the atoms' potentials in each slab's middle, and followed to the interface along any field there.", "check_against_measurements": {"summary": "The valence offsets were compared with published measurements on 103 pairs, whatever face was measured, and the conduction offsets on 40, many of them derived from measured gaps. They were 0.91 and 0.93 eV off (root mean square). Half of the valence offsets were within 0.38 eV, but 19 missed by over 1 eV, and the worst by 3.9 eV. Sorted afterwards, those with a face that is said to be made neutral by a partly filled plane, or with a warning of a field, did no better than predicting no change, and those with a gap of over 6 eV were about 1.2 eV off. The work and the dipole are unchecked. About a fifth of the library was added after this comparison: most of its magnets, ordered alloys and semimetals, every crystal of over 24 atoms, and those with Pr, Nd or a noble gas.", "properties": {"valence offset": {"bar": "missed, with a mean error in a change of 0.92 eV, against a bar of 0.35 and 1.76 for predicting no change", "least_change_taken_as_resolved": "0.95 eV"}, "conduction offset": {"bar": "missed, with a mean error in a change of 0.70 eV, against a bar of 0.35 and 1.42 for predicting no change", "least_change_taken_as_resolved": "0.95 eV"}}}, "warnings": ["Nothing tests how far the two crystals would react in time, or whether this interface could be grown. Other faces, endings or oxygen contents can give very different values."], "caution": "Some of these results are doubtful; see the notes after them.", "substrate": {"formula": "BaTiO3", "space_group": "Amm2", "lattice_lengths_A": [3.972, 5.668, 5.683], "face": "(100)", "cells_in_the_ending": 1, "outer_planes_before_relaxing": "TiO₂, BaO at 2.0 Å", "on_the_relaxed_bare_face": "each element's outermost atom lies at a depth of 0.0 Å for O, 0.1 Å for Ti and 1.9 Å for Ba", "hse06_gap_eV": 3.52, "r2scan_rvv10_gap_without_spin_orbit_coupling_eV": 2.44, "spin_orbit_coupling_included": true, "bare_ionisation_energy_eV": 7.51, "bare_electron_affinity_eV": 4.0}, "film": {"formula": "GeO2", "space_group": "P4_2/mnm", "lattice_lengths_A": [4.4, 4.4, 2.875], "face": "(100)", "cells_in_the_ending": 1, "outer_planes_before_relaxing": "O, Ge at 0.9 Å, O at 1.7 Å, O at 2.2 Å", "on_the_relaxed_bare_face": "each element's outermost atom lies at a depth of 0.0 Å for O and 1.0 Å for Ge", "note": "The lattice lengths are the unstrained crystal's, and the bare levels the strained film's.", "hse06_gap_eV": 3.75, "r2scan_rvv10_gap_without_spin_orbit_coupling_eV": 2.51, "spin_orbit_coupling_included": true, "bare_ionisation_energy_eV": 9.56, "bare_electron_affinity_eV": 5.81}, "fit": "4 cells of GeO₂(100) on 3 of BaTiO₃(100), with [001] along [010], in 48.3 Å² and 171 atoms; the film is strained by −1.4% and −3.1% in the plane and +2.5% along its normal", "values": {"valence_offset_eV": -0.84, "conduction_offset_eV": -0.6, "work_of_separation_J_per_m2": 1.08, "shortest_distance_across_A": 1.81, "interface_dipole_eV": 1.21, "alignment": "staggered (type II), with the lower conduction edge in GeO₂ and the higher valence edge in BaTiO₃"}, "standard_errors": {}, "definitions": {"valence_offset_eV": "The film's valence edge less the substrate's.", "conduction_offset_eV": "The film's conduction edge less the substrate's.", "work_of_separation_J_per_m2": "The energy to part the interface into two relaxed slabs, with the film still strained.", "shortest_distance_across_A": "The shortest distance between an atom of the substrate and one of the film.", "interface_dipole_eV": "How far joining raises the film's levels against the substrate's, from where a common vacuum level puts them."}, "search": ["the learned potential PET-MAD, with D3's dispersion, relaxed 32 placings of 2 pairs of endings, and has a work of separation of 0.82 J/m² for this one", "BaTiO₃ ends, before relaxing and in one cell of its face, in TiO₂, BaO at 2.0 Å", "GeO₂ ends, before relaxing and in one cell of its face, in O, Ge at 0.9 Å, O at 1.7 Å, O at 2.2 Å"], "other_endings": ["in the same DFT with BaTiO₃ ending in BaO, TiO₂ at 2.0 Å, which ranks 0.61 J/m² behind: valence offset −3.89 eV, conduction offset −3.66 eV, dipole +1.77 eV and work of separation 0.48 J/m², with a bare ionisation energy of 3.91 eV for BaTiO₃ and O–Ba nearest across (its joined cell's furthest atom, of O, moved 0.31 Å; less sure, for a field in a slab and charge in r²SCAN's own bands)"], "bonding": "shortest distance across 1.81 Å (Ge–O, the film's atom first); contacts within 1.17 times their covalent radii and 0.7 Å of both atoms' shortest: Ge–O 2.1 per nm² at 1.81 Å, O–Ti 6.2 per nm² at 2.03–2.36 Å", "structure": {"cell_A": [[-4.003, 4.013, 0.0], [-4.035, -8.027, 0.0], [0.0, 0.0, 51.2]], "symbols": "Ba O Ti O O Ba O Ti O O Ba O Ti O O Ba O Ti O O Ba O Ti O O Ba O Ti O O Ba O Ti O O Ba O Ti O O Ba O Ti O O Ba O Ti O O Ba O Ti O O Ba O Ti O O Ba O Ti O O Ba O Ti O O Ba O Ti O O O Ge O O Ge O O Ge O O Ge O O Ge O O Ge O O Ge O O Ge O O Ge O O Ge O O Ge O O Ge O O Ge O O Ge O O Ge O O Ge O O Ge O O Ge O O Ge O O Ge O O Ge O O Ge O O Ge O O Ge O O Ge O O Ge O O Ge O O Ge O O Ge O O Ge O O Ge O O Ge O", "substrate_atoms": 75, "positions_from_the_learned_potential_A": [[-4.02, -4.02, 6.86], [-1.96, -1.95, 6.81], [-2.04, -2.04, 8.7], [-5.98, 0.07, 8.72], [-3.95, -1.97, 8.72], [-4.02, -4.01, 10.75], [-1.96, -1.95, 10.75], [-2.05, -2.05, 12.72], [-5.97, 0.08, 12.72], [-3.94, -1.96, 12.72], [-4.02, -4.01, 14.7], [-1.96, -1.95, 14.7], [-2.05, -2.05, 16.69], [-5.97, 0.08, 16.69], [-3.94, -1.96, 16.69], [-4.02, -4.01, 18.67], [-1.96, -1.95, 18.67], [-2.07, -2.07, 20.69], [-5.96, 0.1, 20.64], [-3.92, -1.95, 20.64], [-4.01, -4.0, 22.68], [-1.97, -1.97, 22.68], [-2.11, -2.1, 24.64], [-1.98, -3.92, 24.7], [-3.92, -1.97, 24.7], [-4.01, -0.0, 6.86], [-5.98, -5.96, 6.81], [-2.03, 1.97, 8.7], [-1.97, 0.07, 8.72], [-3.94, 2.05, 8.72], [-4.01, 0.0, 10.75], [-5.98, -5.96, 10.75], [-2.04, 1.97, 12.72], [-1.96, 0.08, 12.72], [-3.93, 2.06, 12.72], [-4.01, 0.01, 14.7], [-5.98, -5.97, 14.7], [-2.04, 1.97, 16.69], [-1.96, 0.08, 16.69], [-3.93, 2.06, 16.69], [-4.01, 0.01, 18.67], [-5.98, -5.97, 18.67], [-2.07, 1.93, 20.69], [-1.96, 0.08, 20.64], [-3.93, 2.05, 20.64], [-4.01, 0.0, 22.78], [-6.02, -6.0, 22.61], [-2.05, 1.96, 24.57], [-1.91, 0.16, 24.67], [-3.85, 2.1, 24.67], [-8.03, -4.02, 6.86], [-5.97, -1.95, 6.81], [-6.05, -2.04, 8.7], [-5.99, -3.95, 8.72], [-3.96, -5.98, 8.72], [-8.03, -4.01, 10.75], [-5.97, -1.95, 10.75], [-6.07, -2.05, 12.72], [-5.98, -3.93, 12.72], [-3.95, -5.97, 12.72], [-8.03, -4.01, 14.7], [-5.97, -1.95, 14.7], [-6.07, -2.05, 16.69], [-5.98, -3.93, 16.69], [-3.95, -5.97, 16.69], [-8.03, -4.01, 18.67], [-5.97, -1.95, 18.67], [-6.09, -2.07, 20.68], [-5.98, -3.92, 20.66], [-3.93, -5.97, 20.66], [-0.04, -0.04, 22.71], [-5.92, -1.9, 22.61], [-6.14, -2.12, 24.51], [-5.97, -3.9, 24.41], [-3.91, -5.96, 24.41], [-1.58, 0.42, 44.39], [-0.97, -0.97, 43.42], [-2.75, -0.73, 42.67], [-0.19, -0.18, 41.96], [-4.55, -6.54, 41.18], [-1.91, -1.9, 40.36], [-1.4, 0.61, 39.74], [-1.02, -1.02, 38.92], [-2.65, -0.63, 38.08], [-0.14, -0.13, 37.5], [-4.55, -6.53, 36.66], [-1.91, -1.91, 35.83], [-1.41, 0.6, 35.25], [-1.02, -1.02, 34.41], [-2.65, -0.63, 33.57], [-0.14, -0.13, 32.99], [-4.55, -6.53, 32.15], [-1.91, -1.9, 31.33], [-1.39, 0.61, 30.71], [-1.04, -1.03, 29.93], [-2.7, -0.69, 29.14], [-0.26, -0.25, 28.37], [-4.54, -6.54, 27.66], [-1.97, -1.96, 26.75], [-4.6, -2.59, 44.39], [-3.99, -3.98, 43.42], [-5.76, -3.74, 42.67], [-3.21, -3.19, 41.96], [-3.54, -1.52, 41.18], [-4.93, -4.91, 40.36], [-4.42, -2.4, 39.74], [-4.04, -4.03, 38.92], [-5.66, -3.64, 38.08], [-3.15, -3.14, 37.5], [-3.53, -1.52, 36.66], [-4.93, -4.92, 35.83], [-4.42, -2.41, 35.25], [-4.04, -4.03, 34.41], [-5.66, -3.64, 33.57], [-3.15, -3.14, 32.99], [-3.53, -1.52, 32.15], [-4.93, -4.91, 31.3], [-4.41, -2.4, 30.66], [-4.05, -4.03, 29.88], [-5.7, -3.7, 29.05], [-3.25, -3.24, 28.3], [-3.47, -1.44, 27.67], [-5.33, -5.31, 26.55], [-3.59, 2.43, 44.39], [-2.98, 1.04, 43.42], [-4.75, 1.27, 42.67], [-2.19, 1.82, 41.96], [-6.55, -4.53, 41.18], [-3.91, 0.11, 40.36], [-3.4, 2.62, 39.74], [-3.03, 0.99, 38.92], [-4.65, 1.38, 38.08], [-2.14, 1.88, 37.5], [-6.55, -4.53, 36.66], [-3.92, 0.1, 35.83], [-3.41, 2.61, 35.25], [-3.03, 0.99, 34.41], [-4.65, 1.38, 33.57], [-2.14, 1.88, 32.99], [-6.55, -4.53, 32.15], [-3.91, 0.1, 31.32], [-3.41, 2.62, 30.71], [-3.03, 0.98, 29.93], [-4.71, 1.33, 29.13], [-2.23, 1.78, 28.46], [-6.56, -4.52, 27.66], [-3.99, 0.03, 26.78], [-2.6, -4.59, 44.39], [-5.99, -1.97, 43.42], [-3.76, -5.75, 42.67], [-5.21, -1.19, 41.96], [-5.54, 0.49, 41.18], [-6.93, -2.9, 40.36], [-2.42, -4.41, 39.74], [-6.04, -2.02, 38.92], [-3.66, -5.64, 38.08], [-5.15, -1.13, 37.5], [-5.54, 0.49, 36.66], [-6.93, -2.91, 35.83], [-2.42, -4.42, 35.25], [-6.04, -2.02, 34.41], [-3.66, -5.64, 33.57], [-5.15, -1.13, 32.99], [-5.54, 0.49, 32.15], [-6.93, -2.9, 31.29], [-2.41, -4.4, 30.67], [-6.05, -2.03, 29.87], [-3.72, -5.68, 29.05], [-5.26, -1.24, 28.36], [-5.45, 0.55, 27.66], [-7.06, -3.04, 26.74]], "relaxed_positions_A": [[-4.02, -4.02, 6.86], [-1.96, -1.95, 6.81], [-2.04, -2.04, 8.7], [-5.98, 0.07, 8.72], [-3.95, -1.97, 8.72], [-4.02, -4.01, 10.75], [-1.96, -1.95, 10.75], [-2.05, -2.05, 12.72], [-5.97, 0.08, 12.72], [-3.94, -1.96, 12.72], [-4.02, -4.01, 14.7], [-1.96, -1.95, 14.7], [-2.05, -2.05, 16.69], [-5.97, 0.08, 16.69], [-3.94, -1.96, 16.69], [-4.02, -4.01, 18.67], [-1.96, -1.95, 18.67], [-2.06, -2.06, 20.66], [-5.96, 0.09, 20.65], [-3.91, -1.94, 20.68], [-3.98, -3.93, 22.69], [-1.88, -2.01, 22.67], [-2.0, -1.68, 24.65], [-2.12, -4.66, 25.67], [-3.74, -2.07, 24.61], [-4.01, -0.0, 6.86], [-5.98, -5.96, 6.81], [-2.03, 1.97, 8.7], [-1.97, 0.07, 8.72], [-3.94, 2.05, 8.72], [-4.01, 0.0, 10.75], [-5.98, -5.96, 10.75], [-2.04, 1.97, 12.72], [-1.96, 0.08, 12.72], [-3.93, 2.06, 12.72], [-4.01, 0.01, 14.7], [-5.98, -5.97, 14.7], [-2.04, 1.97, 16.69], [-1.96, 0.08, 16.69], [-3.93, 2.06, 16.69], [-4.01, 0.01, 18.67], [-5.98, -5.97, 18.67], [-2.07, 1.95, 20.63], [-1.97, 0.08, 20.64], [-3.92, 2.05, 20.6], [-4.03, 0.0, 22.73], [-6.05, -6.01, 22.57], [-2.07, 2.11, 24.47], [-1.91, 0.1, 24.58], [-3.88, 2.03, 24.63], [-8.03, -4.02, 6.86], [-5.97, -1.95, 6.81], [-6.05, -2.04, 8.7], [-5.99, -3.95, 8.72], [-3.96, -5.98, 8.72], [-8.03, -4.01, 10.75], [-5.97, -1.95, 10.75], [-6.07, -2.05, 12.72], [-5.98, -3.93, 12.72], [-3.95, -5.97, 12.72], [-8.03, -4.01, 14.7], [-5.97, -1.95, 14.7], [-6.07, -2.05, 16.69], [-5.98, -3.93, 16.69], [-3.95, -5.97, 16.69], [-8.03, -4.01, 18.67], [-5.97, -1.95, 18.67], [-6.07, -2.03, 20.68], [-5.97, -3.9, 20.69], [-3.93, -5.96, 20.67], [-0.02, -0.0, 22.57], [-5.94, -1.85, 22.71], [-6.29, -2.19, 24.64], [-5.98, -4.03, 24.38], [-4.01, -6.07, 24.31], [-1.54, 0.16, 44.22], [-0.93, -1.23, 43.26], [-2.7, -0.99, 42.51], [-0.14, -0.44, 41.79], [-4.51, -6.8, 41.01], [-1.87, -2.16, 40.19], [-1.36, 0.35, 39.58], [-0.98, -1.28, 38.76], [-2.6, -0.89, 37.92], [-0.09, -0.39, 37.34], [-4.51, -6.79, 36.5], [-1.87, -2.17, 35.66], [-1.36, 0.34, 35.08], [-0.98, -1.28, 34.24], [-2.6, -0.89, 33.41], [-0.09, -0.39, 32.83], [-4.51, -6.79, 31.99], [-1.86, -2.16, 31.2], [-1.36, 0.34, 30.56], [-0.99, -1.33, 29.77], [-2.64, -0.96, 29.04], [-0.22, -0.46, 28.24], [-4.53, -6.76, 27.54], [-1.86, -2.15, 26.62], [-4.56, -2.85, 44.22], [-3.95, -4.24, 43.26], [-5.72, -4.0, 42.51], [-3.16, -3.45, 41.79], [-3.49, -1.78, 41.01], [-4.89, -5.17, 40.19], [-4.38, -2.66, 39.58], [-4.0, -4.29, 38.76], [-5.62, -3.9, 37.92], [-3.11, -3.4, 37.34], [-3.49, -1.78, 36.5], [-4.89, -5.18, 35.66], [-4.38, -2.67, 35.08], [-4.0, -4.29, 34.24], [-5.62, -3.9, 33.41], [-3.11, -3.4, 32.83], [-3.49, -1.78, 31.99], [-4.87, -5.15, 31.15], [-4.36, -2.64, 30.52], [-3.98, -4.26, 29.7], [-5.66, -3.94, 28.91], [-3.19, -3.48, 28.13], [-3.38, -1.7, 27.57], [-5.31, -5.49, 26.44], [-3.54, 2.17, 44.22], [-2.93, 0.78, 43.26], [-4.7, 1.01, 42.51], [-2.15, 1.56, 41.79], [-6.51, -4.79, 41.01], [-3.87, -0.15, 40.19], [-3.36, 2.36, 39.58], [-2.98, 0.73, 38.76], [-4.6, 1.12, 37.92], [-2.09, 1.62, 37.34], [-6.51, -4.79, 36.5], [-3.87, -0.16, 35.66], [-3.36, 2.35, 35.08], [-2.98, 0.73, 34.24], [-4.6, 1.12, 33.41], [-2.09, 1.62, 32.83], [-6.51, -4.79, 31.99], [-3.87, -0.15, 31.19], [-3.36, 2.37, 30.57], [-3.03, 0.72, 29.75], [-4.66, 1.06, 28.96], [-2.16, 1.57, 28.35], [-6.55, -4.74, 27.56], [-3.75, -0.18, 26.73], [-2.56, -4.85, 44.22], [-5.95, -2.23, 43.26], [-3.72, -6.01, 42.51], [-5.16, -1.45, 41.79], [-5.49, 0.22, 41.01], [-6.89, -3.16, 40.19], [-2.37, -4.67, 39.58], [-6.0, -2.28, 38.76], [-3.62, -5.9, 37.92], [-5.11, -1.39, 37.34], [-5.49, 0.23, 36.5], [-6.89, -3.17, 35.66], [-2.38, -4.68, 35.08], [-6.0, -2.28, 34.24], [-3.62, -5.9, 33.41], [-5.11, -1.39, 32.83], [-5.49, 0.23, 31.99], [-6.87, -3.14, 31.15], [-2.36, -4.65, 30.52], [-5.99, -2.26, 29.7], [-3.66, -5.91, 28.9], [-5.18, -1.51, 28.19], [-5.48, 0.12, 27.18], [-7.08, -3.26, 26.59]], "largest_force_eV_per_A": 0.027}, "notes_on_the_results": {"warnings": ["The joined cell has rearranged, moving an atom of O in BaTiO₃ by 1.3 Å, and another search could end elsewhere.", "The crystals have begun to react or mix, and the values include that. These atoms have lost at least half of their shortest bonds to their own crystal, and are bonded to the other: 1 O of BaTiO₃ (from Ti to Ge)."]}, "run_times": ["structure search with the learned potential PET-MAD and D3 (171 atoms): 380 s on 16 vCPUs (Intel Xeon).", "r²SCAN+rVV10 potentials and edges of a bulk crystal in our DFT code, 2 runs (5 to 6 atoms): 4 to 17 s each on 16 vCPUs (AMD EPYC, Intel Xeon).", "HSE06 band edges of a bulk crystal in our DFT code, 2 runs (5 to 6 atoms): 5 to 19 s each on 16 vCPUs (AMD EPYC, Intel Xeon).", "r²SCAN+rVV10 relaxation of a slab in our DFT code, 7 runs (75 to 171 atoms): 62 to 2,791 s each on 16 vCPUs (AMD EPYC, Intel Xeon).", "r²SCAN+rVV10 single point of a slab in our DFT code, 5 runs (75 to 171 atoms): 88 to 390 s each on 16 vCPUs (Intel Xeon)."]}